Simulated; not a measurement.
{"material": "Fm-3m Au(111) on P6₃/mmc Li₃As(0001)", "family": "metals on semiconductors and insulators", "design": {"substrate": "Li3As", "film": "Au", "fit": 1}, "method": "One abrupt interface between two stoichiometric slabs in vacuum, at 0 K, with the film strained to the substrate. Indices are on the axes of each space group's standard setting. Each crystal was relaxed beforehand in r²SCAN+rVV10 in VASP. The learned potential PET-MAD ranked its faces and endings, and with D3 chose the arrangement, and but for magnetic metals and some other magnets set the film's thinning and inner displacements and each slab's far face, which DFT holds as they are. r²SCAN+rVV10 in our DFT code (PAW, 480 eV, dipole correction) relaxed up to 6 Å on each side of the interface, and the same atoms of each slab alone, for up to three pairs of endings. The values are those of the pair with the highest work of separation less the cost of its two cuts, which is the potential's less what the bare slabs gain in DFT. Band edges are those of the unstrained bulk crystals in HSE06, plus any spin–orbit shift from r²SCAN in VASP, lined up by the atoms' potentials in each slab's middle, and followed to the interface along any field there.", "check_against_measurements": {"summary": "The barriers were compared with published measurements on 249 pairs, whatever face was measured and with a pair's two barriers related by its measured gap, and were 0.45 eV off for electrons and 0.53 for holes (root mean square), with the largest misses on wide gaps. Their differences between two substrates under one metal beat predicting none, though for electrons only narrowly without the gaps of over 5 eV, but those between two metals on one substrate didn't: they were 0.44 eV off against 0.38, though 70% of those measured at 0.2 eV or more had the right sign. The works were compared with those of 62 pairs, mostly from liquid drops on ceramics or glass and then raised by 28% (the median by which the solid metals' calculated surface energies exceed their liquids' measured surface tensions), and were 0.76 J/m² too high on average, most of all on nitrides, SiC and diamond, and their differences were worse than predicting none (1.04 against 0.54 J/m²). The dipole is unchecked. Where two metals' barriers were calculated to differ by 0.65 eV or more, the measured difference was typically a third of that, so a ranking of metals is the calculation's, and may not hold in real contacts. The 25 electron barriers that were calculated at 0.6 eV or less, with 1.5 eV or more for holes, were 0.5 eV too low on average. About a fifth of the library was added after this comparison: most of its magnets, ordered alloys and semimetals, every crystal of over 24 atoms, and those with Pr, Nd or a noble gas. Eleven electron barriers with those metals, seven of them Cr's, were then 0.77 eV off, or 0.43 without Cr on BN, which was 2.2 eV too low. Three more were stopped unfinished.", "properties": {"electron barrier": {"bar": "missed, with an error in a change of substrate of 0.63 eV, against a bar of 0.40 and 1.31 for predicting no change", "least_change_taken_as_resolved": "0.65 eV"}, "hole barrier": {"bar": "missed, with an error in a change of substrate of 0.80 eV, against a bar of 0.40 and 1.71 for predicting no change", "least_change_taken_as_resolved": "0.8 eV"}}, "failed": {"a barrier's change between two metals on one substrate": "an error of 0.44 eV, against a bar of 0.40 and 0.38 for predicting no change", "work of separation": "an error in a change of 1.04 J/m², against a bar of 0.45 and 0.54 for predicting no change"}}, "warnings": ["Nothing tests how far the two crystals would react in time, or whether this interface could be grown. Other faces, endings or oxygen contents can give very different values."], "caution": "Some of these results are doubtful; see the notes after them.", "substrate": {"formula": "Li3As", "space_group": "P6_3/mmc", "lattice_lengths_A": [4.345, 4.345, 7.748], "face": "(0001)", "cells_in_the_ending": 1, "outer_planes_before_relaxing": "Li, LiAs at 1.3 Å, Li at 2.6 Å", "on_the_relaxed_bare_face": "each element's outermost atom lies at a depth of 0.0 Å for Li and 1.1 Å for As", "hse06_gap_eV": 1.08, "r2scan_rvv10_gap_without_spin_orbit_coupling_eV": 0.99, "spin_orbit_coupling_included": true, "bare_ionisation_energy_eV": 3.24, "bare_electron_affinity_eV": 2.16}, "film": {"formula": "Au", "space_group": "Fm-3m", "lattice_lengths_A": [4.112, 4.112, 4.112], "face": "(111)", "cells_in_the_ending": 1, "outer_planes_before_relaxing": "Au, Au at 2.4 Å", "note": "The lattice lengths are the unstrained crystal's, and the bare levels the strained film's.", "bare_work_function_eV": 5.18}, "fit": "9 cells of Au(111) on 4 of Li₃As(0001), with [01-1] along [11-20], in 65.4 Å² and 141 atoms; the film is strained by −0.4% and −0.4% in the plane and +0.5% along its normal", "values": {"electron_barrier_eV": 0.43, "hole_barrier_eV": 0.65, "work_of_separation_J_per_m2": 1.11, "shortest_distance_across_A": 2.49, "interface_dipole_eV": 2.59}, "standard_errors": {}, "definitions": {"electron_barrier_eV": "The substrate's conduction edge less the Fermi level.", "hole_barrier_eV": "The Fermi level less the substrate's valence edge.", "work_of_separation_J_per_m2": "The energy to part the interface into two relaxed slabs, with the film still strained.", "shortest_distance_across_A": "The shortest distance between an atom of the substrate and one of the film.", "interface_dipole_eV": "How far joining raises the film's levels against the substrate's, from where a common vacuum level puts them."}, "search": ["the learned potential PET-MAD, with D3's dispersion, relaxed 32 placings, and has a work of separation of 1.20 J/m² for this one", "Li₃As ends, before relaxing and in one cell of its face, in Li, LiAs at 1.3 Å, Li at 2.6 Å"], "other_endings": [], "bonding": "shortest distance across 2.49 Å (Au–Li, the film's atom first); contacts within 1.17 times their covalent radii and 0.7 Å of both atoms' shortest: Au–Li 30.6 per nm² at 2.49–3.08 Å, Au–As 4.6 per nm² at 2.64–2.70 Å", "structure": {"cell_A": [[8.69, 0.0, 0.0], [-4.345, 7.526, 0.0], [0.0, 0.0, 48.0]], "symbols": "Li Li As Li Li Li As Li Li Li As Li Li Li As Li Li Li As Li Li Li As Li Li Li As Li Li Li As Li Li Li As Li Li Li As Li Li Li As Li Li Li As Li Li Li As Li Li Li As Li Li Li As Li Li Li As Li Li Li As Li Li Li As Li Li Li As Li Li Li As Li Li Li As Li Li Li As Li Li Li As Li Li Li As Li Au Au Au Au Au Au Au Au Au Au Au Au Au Au Au Au Au Au Au Au Au Au Au Au Au Au Au Au Au Au Au Au Au Au Au Au Au Au Au Au Au Au Au Au Au", "substrate_atoms": 96, "positions_from_the_learned_potential_A": [[2.17, 1.25, 7.35], [4.34, 7.52, 8.61], [0.0, 2.51, 8.49], [2.17, 1.25, 9.84], [-0.0, 2.51, 11.1], [0.0, 0.0, 12.38], [2.17, 1.25, 12.38], [-0.0, 2.51, 13.66], [2.17, 1.25, 14.97], [0.0, 0.0, 16.25], [-0.0, 2.51, 16.25], [2.17, 1.25, 17.54], [-0.0, 2.51, 18.84], [0.0, 0.0, 20.12], [2.17, 1.25, 20.12], [-0.0, 2.51, 21.41], [2.17, 1.25, 22.71], [0.0, 0.0, 24.0], [-0.0, 2.51, 24.0], [2.18, 1.26, 25.2], [0.01, 2.64, 26.62], [4.34, 7.51, 27.37], [2.17, 1.25, 27.69], [0.15, 1.95, 29.1], [0.0, 5.02, 7.35], [6.52, 3.76, 8.61], [-2.17, 6.27, 8.49], [-0.0, 5.01, 9.84], [-2.18, 6.27, 11.1], [6.52, 3.76, 12.38], [-0.0, 5.02, 12.38], [-2.17, 6.27, 13.66], [-0.0, 5.02, 14.97], [6.52, 3.76, 16.25], [-2.17, 6.27, 16.25], [-0.0, 5.02, 17.54], [-2.17, 6.27, 18.84], [6.52, 3.76, 20.12], [-0.0, 5.02, 20.12], [-2.17, 6.27, 21.41], [-0.0, 5.02, 22.71], [6.52, 3.76, 24.0], [-2.17, 6.27, 24.0], [-0.01, 5.0, 25.21], [-2.05, 6.22, 26.61], [-2.12, 3.78, 28.61], [0.01, 5.03, 27.81], [-2.52, 6.64, 29.08], [6.52, 1.25, 7.35], [-0.0, 7.52, 8.61], [4.35, 2.51, 8.49], [6.51, 1.25, 9.84], [4.34, 2.51, 11.1], [4.34, -0.0, 12.38], [6.52, 1.25, 12.38], [4.34, 2.51, 13.66], [6.52, 1.25, 14.97], [4.34, -0.0, 16.25], [4.34, 2.51, 16.25], [6.52, 1.25, 17.54], [4.34, 2.51, 18.84], [4.34, -0.0, 20.12], [6.52, 1.25, 20.12], [4.34, 2.51, 21.41], [6.52, 1.25, 22.71], [4.34, -0.0, 24.0], [4.34, 2.51, 24.0], [6.52, 1.26, 25.25], [4.34, 2.51, 26.59], [-0.02, 7.48, 28.24], [6.52, 1.25, 27.85], [4.12, 2.38, 29.07], [4.35, 5.02, 7.35], [2.17, 3.76, 8.61], [2.17, 6.27, 8.49], [4.34, 5.01, 9.84], [2.17, 6.27, 11.1], [2.17, 3.76, 12.38], [4.34, 5.02, 12.38], [2.17, 6.27, 13.66], [4.34, 5.02, 14.97], [2.17, 3.76, 16.25], [2.17, 6.27, 16.25], [4.34, 5.02, 17.54], [2.17, 6.27, 18.84], [2.17, 3.76, 20.12], [4.34, 5.02, 20.12], [2.17, 6.27, 21.41], [4.34, 5.02, 22.71], [2.17, 3.76, 24.0], [2.17, 6.27, 24.0], [4.34, 5.02, 25.25], [2.03, 6.19, 26.47], [2.11, 3.75, 28.26], [4.35, 5.0, 27.84], [2.33, 6.35, 28.75], [0.74, 3.73, 40.65], [-0.71, 2.89, 38.21], [0.74, 2.06, 35.83], [0.8, 3.81, 33.45], [-0.69, 2.95, 31.24], [2.19, 6.24, 40.65], [0.74, 5.4, 38.21], [2.19, 4.57, 35.83], [2.18, 6.23, 32.57], [0.63, 5.36, 30.37], [-0.71, 1.22, 40.65], [6.54, 0.38, 38.21], [3.64, 7.08, 35.83], [7.93, 1.16, 33.46], [6.52, 0.6, 30.48], [3.64, 3.73, 40.65], [2.19, 2.89, 38.21], [3.64, 2.06, 35.83], [3.58, 3.8, 33.44], [2.17, 2.89, 31.01], [-3.6, 6.24, 40.65], [3.64, 5.4, 38.21], [5.08, 4.57, 35.83], [5.0, 6.23, 33.46], [3.8, 5.29, 30.45], [2.19, 1.22, 40.65], [0.74, 0.38, 38.21], [-2.16, 7.08, 35.83], [2.2, 1.23, 33.47], [0.7, 0.36, 31.14], [-2.15, 3.73, 40.65], [5.09, 2.89, 38.21], [6.53, 2.06, 35.83], [-2.15, 3.74, 33.56], [5.12, 2.92, 31.27], [-0.71, 6.24, 40.65], [-2.15, 5.4, 38.21], [-0.71, 4.57, 35.83], [-0.61, 6.25, 33.45], [-2.12, 5.4, 31.23], [5.09, 1.22, 40.65], [3.64, 0.38, 38.21], [0.74, 7.08, 35.83], [5.12, 1.14, 33.44], [3.62, 0.39, 31.01]], "relaxed_positions_A": [[2.17, 1.25, 7.35], [4.34, 7.52, 8.61], [0.0, 2.51, 8.49], [2.17, 1.25, 9.84], [-0.0, 2.51, 11.1], [0.0, 0.0, 12.38], [2.17, 1.25, 12.38], [0.0, 2.51, 13.66], [2.17, 1.25, 14.97], [0.0, 0.0, 16.25], [0.0, 2.51, 16.25], [2.17, 1.25, 17.54], [0.0, 2.51, 18.84], [0.0, 0.0, 20.12], [2.17, 1.25, 20.12], [0.0, 2.51, 21.41], [2.17, 1.25, 22.71], [0.0, 0.0, 24.0], [0.0, 2.51, 24.0], [2.18, 1.26, 25.23], [0.02, 2.65, 26.65], [4.34, 7.52, 27.4], [2.18, 1.26, 27.74], [0.15, 2.01, 29.13], [0.0, 5.02, 7.35], [6.52, 3.76, 8.61], [-2.17, 6.27, 8.49], [-0.0, 5.01, 9.84], [-2.18, 6.27, 11.1], [6.52, 3.76, 12.38], [0.0, 5.02, 12.38], [-2.17, 6.27, 13.66], [0.0, 5.02, 14.97], [6.52, 3.76, 16.25], [-2.17, 6.27, 16.25], [0.0, 5.02, 17.54], [-2.17, 6.27, 18.84], [6.52, 3.76, 20.12], [0.0, 5.02, 20.12], [-2.17, 6.27, 21.41], [0.0, 5.02, 22.71], [6.52, 3.76, 24.0], [-2.17, 6.27, 24.0], [-0.02, 5.0, 25.22], [-2.04, 6.21, 26.65], [-2.12, 3.79, 28.72], [0.01, 5.03, 27.84], [-2.52, 6.63, 29.12], [6.52, 1.25, 7.35], [-0.0, 7.52, 8.61], [4.35, 2.51, 8.49], [6.51, 1.25, 9.84], [4.34, 2.51, 11.1], [4.34, 0.0, 12.38], [6.52, 1.25, 12.38], [4.34, 2.51, 13.66], [6.52, 1.25, 14.97], [4.34, 0.0, 16.25], [4.34, 2.51, 16.25], [6.52, 1.25, 17.54], [4.34, 2.51, 18.84], [4.34, 0.0, 20.12], [6.52, 1.25, 20.12], [4.34, 2.51, 21.41], [6.52, 1.25, 22.71], [4.34, 0.0, 24.0], [4.34, 2.51, 24.0], [6.52, 1.26, 25.27], [4.33, 2.51, 26.62], [-0.01, 7.48, 28.3], [6.52, 1.27, 27.89], [4.15, 2.4, 29.1], [4.35, 5.02, 7.35], [2.17, 3.76, 8.61], [2.17, 6.27, 8.49], [4.34, 5.01, 9.84], [2.17, 6.27, 11.1], [2.17, 3.76, 12.38], [4.34, 5.02, 12.38], [2.17, 6.27, 13.66], [4.34, 5.02, 14.97], [2.17, 3.76, 16.25], [2.17, 6.27, 16.25], [4.34, 5.02, 17.54], [2.17, 6.27, 18.84], [2.17, 3.76, 20.12], [4.34, 5.02, 20.12], [2.17, 6.27, 21.41], [4.34, 5.02, 22.71], [2.17, 3.76, 24.0], [2.17, 6.27, 24.0], [4.35, 5.01, 25.27], [2.03, 6.18, 26.5], [2.12, 3.77, 28.3], [4.36, 5.01, 27.86], [2.33, 6.35, 28.81], [0.8, 3.71, 40.68], [-0.65, 2.87, 38.24], [0.79, 2.04, 35.85], [0.81, 3.82, 33.51], [-0.7, 2.94, 31.32], [2.24, 6.22, 40.68], [0.8, 5.38, 38.24], [2.24, 4.54, 35.85], [2.17, 6.25, 32.52], [0.58, 5.33, 30.41], [-0.65, 1.2, 40.68], [6.59, 0.36, 38.24], [3.69, 7.05, 35.85], [7.94, 1.14, 33.52], [6.5, 0.66, 30.5], [3.69, 3.71, 40.68], [2.24, 2.87, 38.24], [3.69, 2.04, 35.85], [3.58, 3.83, 33.51], [2.17, 2.91, 31.08], [-3.55, 6.22, 40.68], [3.69, 5.38, 38.24], [5.14, 4.54, 35.85], [5.0, 6.23, 33.52], [3.84, 5.26, 30.49], [2.24, 1.2, 40.68], [0.8, 0.36, 38.24], [-2.1, 7.05, 35.85], [2.2, 1.23, 33.51], [0.66, 0.35, 31.18], [-2.1, 3.71, 40.68], [5.14, 2.87, 38.24], [6.59, 2.04, 35.85], [-2.13, 3.73, 33.6], [5.09, 2.91, 31.35], [-0.65, 6.22, 40.68], [-2.1, 5.38, 38.24], [-0.66, 4.54, 35.85], [-0.59, 6.25, 33.51], [-2.13, 5.42, 31.3], [5.14, 1.2, 40.68], [3.69, 0.36, 38.24], [0.79, 7.05, 35.85], [5.14, 1.12, 33.51], [3.62, 0.39, 31.09]], "largest_force_eV_per_A": 0.016}, "notes_on_the_results": {"known_limit": "Against measurements of liquid metals on crystals with a gap, this method's works of separation did worse than predicting no change. They are those of ideal, clean faces, and can be many times the measured ones, above all on diamond, SiC and nitrides. "}, "run_times": ["structure search with the learned potential PET-MAD and D3 (141 atoms): 171 s on 16 vCPUs (AMD EPYC).", "r²SCAN+rVV10 potentials and edges of a bulk crystal in our DFT code (8 atoms): 4 s on 16 vCPUs (AMD EPYC).", "HSE06 band edges of a bulk crystal in our DFT code (8 atoms): 6 s on 16 vCPUs (AMD EPYC).", "r²SCAN+rVV10 relaxation of a slab in our DFT code, 3 runs (45 to 141 atoms): 17 to 208 s each on 16 vCPUs (AMD EPYC).", "r²SCAN+rVV10 single point of a slab in our DFT code, 3 runs (45 to 141 atoms): 24 to 331 s each on 16 vCPUs (AMD EPYC)."]}